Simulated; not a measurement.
{"formula": "La2PdPtAl2", "space_group": "Pmc2_1", "property": "orbital make-up of the electronic states", "method": {"name": "r²SCAN, with Löwdin's projections of the states", "program": "our DFT code", "known_error": "In our tests on 61 crystals, our DFT code and VASP agreed within 0.05 eV on a centre and 1 point on a share nine times in ten, but another choice of orbitals often changes a share by 10 to 60% of itself, and typically moves a centre by 0.1 eV, or by 0.3 for an early metal's d and 0.7 for a metal's p."}, "notes": ["Our DFT code projects the states on free atoms' orbitals, made orthogonal by Löwdin's method, and our own script averages over energy, so counts and shares are approximate.", "A shell's centre is the mean energy of the middle 80% of its filled states, over all its element's atoms, and its marks are the means around their 10% and 90% points. Its count includes its share of the bonds, so a formally empty shell has one too.", "Energies are from the Fermi level, and states are counted down to −12 eV, or −17 for La 5d and Al 3p. A shell may have gaps between its marks, so its centre is a mean and needn't be a level. Weight in a distant band can pull a mark far out, and the centre too.", "Densities of states are of both spins, and are converged to about 5%, except beside narrow peaks and in dips. Those at the Fermi level are averaged over about 0.1 eV, so beside a steep edge they take in its tail.", "The rest of the states lies in shells that aren't named, such as most elements' outer s, or in no orbital, as between the atoms. Most metals' empty p shells aren't projected on, so their neighbours' counts and shares take in part of that weight.", "The d shell of La is wide enough to take in part of the neighbours' states, so its weight in the filled states and at the Fermi level can be too high.", "The f shell of La is empty in the free atom, so its count is mixed in from other states, and its weight in the filled states and at the Fermi level depends much on the projection.", "These states are calculated without spin–orbit coupling, which would split Pt 5d."], "values": {"filled_shells": {"La 5d": {"electrons_per_atom": 2.2, "centre_eV": -2.59, "lower_mark_eV": -5.6, "upper_mark_eV": -0.5}, "La 4f": {"electrons_per_atom": 0.2, "centre_eV": -2.18, "lower_mark_eV": -4.4, "upper_mark_eV": -0.4}, "Pd 4d": {"electrons_per_atom": 9.2, "centre_eV": -3.72, "lower_mark_eV": -4.5, "upper_mark_eV": -2.8}, "Pt 5d": {"electrons_per_atom": 8.9, "centre_eV": -3.85, "lower_mark_eV": -4.9, "upper_mark_eV": -2.7}, "Al 3p": {"electrons_per_atom": 2.0, "centre_eV": -2.63, "lower_mark_eV": -5.4, "upper_mark_eV": -0.5}}, "states_at_the_fermi_level_per_eV_per_atom": 0.38, "mean_states_per_eV_per_atom_in_ranges_from_the_fermi_level": {"−1.5 to 0 eV": 0.51, "−0.3 to 0 eV": 0.29, "0 to 0.3 eV": 0.54, "0 to 1.5 eV": 0.74}, "shares_at_the_fermi_level_percent": {"La 5d": 47, "Al 3p": 25, "La 4f": 5, "Pt 5d": 5, "Pd 4d": 4, "the rest": 14}, "states_at_the_fermi_level_per_eV_per_atom_of_its_element": {"La 5d": 0.54, "La 4f": 0.063, "Pd 4d": 0.085, "Pt 5d": 0.12, "Al 3p": 0.29}}, "structure": {"cell": {"a": 4.591, "b": 7.827, "c": 7.305}, "sites": [["La", "2a", 0, 0.0799, 0], ["La", "2b", 0.5, 0.4269, 0.0838], ["Pd", "2a", 0, 0.3686, 0.7532], ["Pt", "2b", 0.5, 0.1315, 0.3285], ["Al", "2a", 0, 0.3106, 0.4028], ["Al", "2b", 0.5, 0.1794, 0.6784]], "relaxed_in": "r²SCAN", "starting_structure": "a guess, made by putting other elements into another crystal's structure, and relaxing or resizing it with learned potentials"}, "ground_state": {"method": "r²SCAN", "program": "our DFT code", "energy_above_hull_meV_per_atom": 0, "magnetic_order": "none"}, "notes_on_the_results": {"notes": ["Within 1.5 eV of the Fermi level the density of states, per eV and atom and averaged over about 0.1 eV, is highest (1.03) at the upper end of that range. Within 1.5 eV of the Fermi level it is lowest (0.27) at −0.15 eV."]}, "run_times": {"this_property": ["Our DFT code, r²SCAN single point with density of states (12 atoms, 200 k-points, 1,134-point k-mesh for the density of states): 65 s on 16 vCPUs (AMD EPYC)."]}}